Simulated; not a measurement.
{"formula": "K2Zr6O13", "space_group": "C2/m", "property": "orbital make-up of the electronic states", "method": {"name": "r²SCAN, with Löwdin's projections of the states", "program": "our DFT code", "known_error": "In our tests on 61 crystals, our DFT code and VASP agreed within 0.05 eV on a centre and 1 point on a share nine times in ten, but another choice of orbitals often changes a share by 10 to 60% of itself, and typically moves a centre by 0.1 eV, or by 0.3 for an early metal's d and 0.7 for a metal's p."}, "notes": ["Our DFT code projects the states on free atoms' orbitals, made orthogonal by Löwdin's method, and our own script averages over energy, so counts and shares are approximate.", "A shell's centre is the mean energy of the middle 80% of its filled states, over all its element's atoms, and its marks are the means around their 10% and 90% points. Its count includes its share of the bonds, so a formally empty shell has one too.", "What a shell has below the lowest energy that is counted, as in the 2s bands of N, O and F, is left out, so its count can be short.", "Energies are from the valence-band top, and states are counted down to −12 eV, or −17 for K 3p. A shell may have gaps between its marks, so its centre is a mean and needn't be a level. Weight in a distant band can pull a mark far out, and the centre too.", "The shares of the highest filled and the lowest empty state are means over any states that are degenerate with them. Those within 0.3 eV can differ, since a flatter band nearby can outweigh that state.", "The rest of the states lies in shells that aren't named, such as most elements' outer s, or in no orbital, as between the atoms. Most metals' empty p shells aren't projected on, so their neighbours' counts and shares take in part of that weight.", "The remaining notes are on the crystal's structure and ground state.", "The gap in r²SCAN is typically 20 to 30% too narrow, by our tests."], "structure": {"cell": {"a": 16.778, "b": 3.995, "c": 9.901, "beta": 98.94}, "sites": [["K", "4i", 0.4577, 0, 0.251], ["Zr", "4i", 0.1137, 0, 0.0929], ["Zr", "4i", 0.1682, 0, 0.434], ["Zr", "4i", 0.2291, 0, 0.7729], ["O", "2a", 0, 0, 0], ["O", "4i", 0.0752, 0, 0.2884], ["O", "4i", 0.1333, 0, 0.6162], ["O", "4i", 0.1603, 0, 0.9121], ["O", "4i", 0.2368, 0, 0.2453], ["O", "4i", 0.2931, 0, 0.5729], ["O", "4i", 0.3525, 0, 0.8823]], "relaxed_in": "r²SCAN", "starting_structure": "a guess, made by putting other elements into another crystal's structure, and relaxing or resizing it with learned potentials"}, "values": {"filled_shells": {"K 3p": {"electrons_per_atom": 6.0, "centre_eV": -11.37, "lower_mark_eV": -11.4, "upper_mark_eV": -11.3}, "Zr 4d": {"electrons_per_atom": 1.8, "centre_eV": -2.57, "lower_mark_eV": -3.8, "upper_mark_eV": -1.0}, "O 2p": {"electrons_per_atom": 4.9, "centre_eV": -1.65, "lower_mark_eV": -3.5, "upper_mark_eV": -0.4}}, "shares_within_0.3_eV_of_the_valence_band_top_percent": {"O 2p": 94, "Zr 4d": 3, "the rest": 2}, "shares_within_0.3_eV_of_the_conduction_band_bottom_percent": {"Zr 4d": 86, "O 2p": 8, "the rest": 5}, "shares_of_the_highest_filled_state_percent": {"O 2p": 96, "Zr 4d": 2, "the rest": 2}, "shares_of_the_lowest_empty_state_percent": {"Zr 4d": 89, "O 2p": 6, "the rest": 5}}, "ground_state": {"method": "r²SCAN", "program": "our DFT code", "energy_above_hull_meV_per_atom": 35, "magnetic_order": "none"}, "notes_on_the_results": {"notes": ["The highest energy at which K 3p holds most of the states is −11.22 eV, and the next band begins 7.05 eV above that."]}, "run_times": {"this_property": ["Our DFT code, r²SCAN single point with density of states (21 atoms, 147 k-points, 1,176-point k-mesh for the density of states): 1.8 min on 16 vCPUs (Intel Xeon)."]}}